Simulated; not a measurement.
{"reaction": "AlF3 + SiH3N(CH3)2 → Al(N(CH3)2)F2 + SiH3F", "what": "Exchange of ligands in the gas: F on Al changes places with N(CH3)2 on the Si of SiH3N(CH3)2.", "about": "One reaction of two uncharged molecules in the gas. The first is a precursor for atomic layer or chemical vapour deposition, a fragment of one or the product of its earlier exchanges, and the other a co-reactant, etchant, by-product or radical that it may meet. Such reactions run where doses overlap, and are only analogues of those on a surface. The reaction was listed by rule, so the same pair may react faster in another way, and its molecules may never have been made. Each is taken as a monomer, though some, such as BH3 and many of Al's, dimerise. Formulas show which atoms are joined, and no multiple bonds.", "method": {"program": "PySCF 2.15.1, in Gaussian basis sets with density fitting. Elements beyond Kr have scalar-relativistic core potentials, and lighter ones no relativity.", "search": "The learned potential OrbMol-v2 searched each molecule's shapes, conformers and spins. It sought the path from random guesses with the bonds half made, and by drawing the free molecules together, and followed each saddle down on both sides. Isomers of one complex are taken to interconvert freely.", "structures": "The lowest few forms of each molecule and the lowest path's saddles were relaxed in ωB97X-D3(BJ), in def2-TZVP with def2-SVP on C and H. So were that path's intermediates, and the reactants' complex and the deepest one where the potential binds them by over 34 kJ/mol, in one whole spin. That functional also gave the harmonic vibrations (by finite differences), the dipoles, the Mayer bond orders and the Hirshfeld charges, whose free atoms are spherical, spin-restricted Hartree–Fock ones.", "energies": "Single points on those structures in def2-TZVPD, with no counterpoise correction. ωB97M-V is the main method, and each molecule has the spin that is lowest in it. Open shells are unrestricted, and so is a singlet saddle, pair's complex or molecule with a partly filled d shell, where ωB97X-D3(BJ) finds that lower. Those states were tested for stability only in that functional, from which the others start. The d⁰ molecules of Cr, Ru and Os were tested too, unless a doubt says otherwise, but are taken as open shells only where all four functionals prefer that by 8 kJ/mol or more, since exact exchange favours it. Other singlet molecules are restricted and untested. r²SCAN has no exact exchange, and usually puts barriers too low. Spin–orbit coupling is left out, but for the levels of free O, OH and halogen atoms, which are from separate first-order PBE0 runs in our DFT code.", "CCSD(T)": "On restricted Hartree–Fock orbitals with a frozen core, in def2-TZVPP, plus MP2's change on going to def2-QZVPP. It isn't extrapolated to a complete basis. Transition metals' outer s and p shells, and the d shells of Ga to Br and In to I, are correlated in these valence bases with no counterpoise correction, which overbinds their saddles and complexes (by up to 26 kJ/mol, or 39%, in a few tests in MP2).", "thermal_terms": "Ideal gases at 1 bar, of rigid rotors with unscaled harmonic vibrations, each in one conformer. The entropy of modes under about 100 cm⁻¹ is damped by Grimme's formula. All the methods share these terms.", "rates": "Transition-state theory from the free reactants over each saddle, with Eckart's tunnelling. That is in series with their meeting, as hard spheres 5 Å across, and with the products' parting, by detailed balance with such a meeting (or for a single product, with its falling apart at kT/h). They're forward rates, in the limit of high pressure, with any complex in a steady state. An error of 10 kJ/mol changes one eightfold at 300 °C. The shared entropies' error can be tenfold too, and isn't in the spread."}, "known_errors": ["Against measurements on small molecules, ωB97M-V missed three of our five marks. Its reaction enthalpies are off by 7 kJ/mol on average (8%) in 27 cases with no transition metal, which passed, and by 20 (24%) in 14 with one, which missed. Its 16 rates of abstraction are off threefold on average, which passed. Its 12 other rates are off twentyfold, and their changes between like cases by 106%, which missed. The worst are its only two of transition metals: Ti(NMe2)4 with NH3 is ten million times too slow, for no known reason, and Fe(CO)4 with H2, which changes spin, 20,000 times too fast. Its 20 activation energies are off by 7 kJ/mol (42%), which missed. In that order CCSD(T), which lacks that Ti case, is off by 6%, 16%, elevenfold, eightfold and 21%. Four more cases have no calculated rate. Nearly all the rates are of silanes and germanes, and none is of Mo, W, Ru, Rh or Ir, nor of an exchange between centres, a silylation, an addition to an oxo or a transfer of O.", "In 47 random cases with a rate, most of them small, a separate search from other random starts gave one over ten times higher in 1 (2%), by 300,000 times, and over ten times lower in 2.", "DFT refines only the potential's lowest saddle for a stage, unless that fails. "], "molecules": {"AlF3": {"spin": "singlet", "reacting_bonds": ["Al–F 1.64 Å, order 1.15"], "charges_e": ["Al +0.86"], "dipole_D": 0.0, "symmetry_number": 6}, "SiH3N(CH3)2": {"spin": "singlet", "reacting_bonds": ["Si–N 1.72 Å, order 1.11"], "charges_e": ["Si +0.34"], "dipole_D": 1.06, "symmetry_number": 1}, "Al(N(CH3)2)F2": {"spin": "singlet", "reacting_bonds": ["Al–N 1.75 Å, order 1.23"], "charges_e": ["Al +0.73"], "dipole_D": 2.44, "symmetry_number": 2}, "SiH3F": {"spin": "singlet", "reacting_bonds": ["Si–F 1.61 Å, order 1.06"], "charges_e": ["Si +0.43"], "dipole_D": 1.32, "symmetry_number": 3}}, "reaction_enthalpy_at_298_K_kJ_mol": {"ωB97M-V": -0.3, "PW6B95-D3(BJ)": -1.1, "PBE0-D3(BJ)": 1.4, "r²SCAN-D4": -0.8, "CCSD(T)": 2.4, "range": "3.5 kJ/mol, of values near zero", "signs": "too near zero to tell"}, "of_which_zero_point_kJ_mol": 0.4, "reaction_entropy_at_298_K_J_mol_K": -7.5, "ωB97M-V_reaction_free_energy_at_1_bar_kJ_mol": {"100 °C": 2.7, "200 °C": 3.7, "300 °C": 4.9, "400 °C": 6.0}, "paths": [{"whole_spin": "singlet", "tries": 64, "path": "The lowest found. A lower one may exist.", "stages": [{"no_barrier": "On the potential the free products can fall together into the reactants' complex with no barrier. ωB97X-D3(BJ) single points at 19 places on that approach, from +1 to -191 kJ/mol over those molecules in their lowest spins, show none over 4 kJ/mol, though one between two of them wouldn't show, and that functional and basis tend to bind more than ωB97M-V does."}], "lowest_complexes_found": [{"what": "the reactants' complex", "enthalpy_over_the_free_reactants_at_298_K_kJ_mol": {"ωB97M-V": -166.0, "PW6B95-D3(BJ)": -162.4, "PBE0-D3(BJ)": -162.9, "r²SCAN-D4": -167.9, "range": "5.5 kJ/mol, 3% of their mean size", "signs": "agree"}, "entropy_at_298_K_J_mol_K": -173.3, "parting": ["Al–F 1.67 Å, order 1.04", "Si–N 1.80 Å, order 0.89"], "forming": ["Al–N 1.98 Å, order 0.59", "Si–F 3.31 Å, order 0.00"], "charge_on_the_first_reactants_atoms_e": -0.38}]}], "rates": {"no_saddle": "The methods enter only by the reaction's free energy, so their agreement says nothing of the rate's error.", "°C": [100, 200, 300, 400], "log10_rate_constant_cm3_per_molecule_and_s": {"ωB97M-V": [-10.0, -9.9, -9.9, -9.9], "PW6B95-D3(BJ)": [-9.9, -9.9, -9.9, -9.9], "PBE0-D3(BJ)": [-10.1, -10.1, -10.0, -10.0], "r²SCAN-D4": [-9.9, -9.9, -9.9, -9.9], "CCSD(T)": [-10.2, -10.2, -10.1, -10.1], "range": [0.3, 0.3, 0.2, 0.2]}, "ωB97M-V_log10_chance_per_collision": [-0.5, -0.5, -0.6, -0.6], "ωB97M-V_limited_at_300_°C_by": "the products' parting, so this is only a ceiling, and the need to line up can make the real rate far lower"}, "doubts": ["Some of these results are doubtful; see the notes after them."], "notes_on_the_results": {"doubts": ["At 100 °C and 1 bar a complex's free energy in ωB97M-V is 101 kJ/mol under both the free reactants' and the products'. So once collisions have cooled it the pair can be held there, and the products may come far more slowly than this rate, which counts only free reactants."]}, "run_times": ["search over shapes, conformers and spins, with the learned potential OrbMol-v2, 4 runs (4 to 13 atoms): 13 to 30 s each on 4 vCPUs (AMD EPYC, Intel Xeon).", "ωB97X-D3(BJ) relaxations and vibrations, and single points in four functionals, in PySCF, 3 runs (4 to 13 atoms): 30 to 245 s each on 4 vCPUs (AMD EPYC).", "ωB97X-D3(BJ) relaxations and vibrations, and single points in four functionals, in PySCF (12 atoms): 308 s on 8 vCPUs (Intel Xeon).", "search for a reaction's path, with the learned potential OrbMol-v2 (17 atoms): 435 s on 16 vCPUs (AMD EPYC).", "ωB97X-D3(BJ) single points along a path, in PySCF (17 atoms): 224 s on 8 vCPUs (AMD EPYC).", "ωB97X-D3(BJ) relaxation of a complex, its vibrations, and single points in four functionals, in PySCF (17 atoms): 1,046 s on 8 vCPUs (AMD EPYC).", "CCSD(T) in a triple-zeta basis, and MP2 in that and a quadruple-zeta one, in PySCF, 2 runs (4 to 5 atoms): 18 to 43 s each on 4 vCPUs (AMD EPYC).", "CCSD(T) in a triple-zeta basis, and MP2 in that and a quadruple-zeta one, in PySCF (13 atoms): 349 s on 8 vCPUs (AMD EPYC).", "CCSD(T) in a triple-zeta basis, and MP2 in that and a quadruple-zeta one, in PySCF (12 atoms): 522 s on 16 vCPUs (AMD EPYC)."]}